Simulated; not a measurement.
{"material": "F-43m ScPtSb(110) on F-43m ScNiSb(110)", "family": "junctions of semiconductors and insulators", "design": {"substrate": "ScNiSb", "film": "ScPtSb", "fit": 1}, "method": "One abrupt interface between two stoichiometric slabs in vacuum, at 0 K, with the film strained to the substrate. Indices are on the axes of each space group's standard setting. Each crystal was relaxed beforehand in r²SCAN+rVV10 in VASP. The learned potential PET-MAD ranked its faces and endings, and with D3 chose the arrangement, and but for magnetic metals and some other magnets set the film's thinning and inner displacements and each slab's far face, which DFT holds as they are. r²SCAN+rVV10 in our DFT code (PAW, 480 eV, dipole correction) relaxed up to 6 Å on each side of the interface, and the same atoms of each slab alone, for up to three pairs of endings. The values are those of the pair with the highest work of separation less the cost of its two cuts, which is the potential's less what the bare slabs gain in DFT. Band edges are those of the unstrained bulk crystals in HSE06, plus any spin–orbit shift from r²SCAN in VASP, lined up by the atoms' potentials in each slab's middle, and followed to the interface along any field there.", "check_against_measurements": {"summary": "The valence offsets were compared with published measurements on 103 pairs, whatever face was measured, and the conduction offsets on 40, many of them derived from measured gaps. They were 0.91 and 0.93 eV off (root mean square). Half of the valence offsets were within 0.38 eV, but 19 missed by over 1 eV, and the worst by 3.9 eV. Sorted afterwards, those with a face that is said to be made neutral by a partly filled plane, or with a warning of a field, did no better than predicting no change, and those with a gap of over 6 eV were about 1.2 eV off. The work and the dipole are unchecked. About a fifth of the library was added after this comparison: most of its magnets, ordered alloys and semimetals, every crystal of over 24 atoms, and those with Pr, Nd or a noble gas.", "properties": {"valence offset": {"bar": "missed, with a mean error in a change of 0.92 eV, against a bar of 0.35 and 1.76 for predicting no change", "least_change_taken_as_resolved": "0.95 eV"}, "conduction offset": {"bar": "missed, with a mean error in a change of 0.70 eV, against a bar of 0.35 and 1.42 for predicting no change", "least_change_taken_as_resolved": "0.95 eV"}}}, "known_limit": "Our DFT code often warns that a k-mesh, which is shifted off Γ, lacks the crystal's symmetry. For 107 bulk crystals with that warning, the HSE06 gaps were within 0.1 eV of VASP's. Its effect on the slabs is untested.", "warnings": ["Nothing tests how far the two crystals would react in time, or whether this interface could be grown. Other faces, endings or oxygen contents can give very different values."], "caution": "Some of these results are doubtful; see the notes after them.", "substrate": {"formula": "ScNiSb", "space_group": "F-43m", "lattice_lengths_A": [6.066, 6.066, 6.066], "face": "(110)", "cells_in_the_ending": 1, "outer_planes_before_relaxing": "ScNiSb, ScNiSb at 2.1 Å", "on_the_relaxed_bare_face": "each element's outermost atom lies at a depth of 0.0 Å for Sb, 0.2 Å for Sc and 0.3 Å for Ni", "hse06_gap_eV": 0.36, "r2scan_rvv10_gap_without_spin_orbit_coupling_eV": 0.35, "spin_orbit_coupling_included": true, "bare_ionisation_energy_eV": 4.02, "bare_electron_affinity_eV": 3.66}, "film": {"formula": "ScPtSb", "space_group": "F-43m", "lattice_lengths_A": [6.338, 6.338, 6.338], "face": "(110)", "cells_in_the_ending": 1, "outer_planes_before_relaxing": "ScPtSb, ScPtSb at 2.2 Å", "on_the_relaxed_bare_face": "each element's outermost atom lies at a depth of 0.0 Å for Sb, 0.3 Å for Sc and 0.4 Å for Pt", "note": "The lattice lengths are the unstrained crystal's, and the bare levels the strained film's.", "hse06_gap_eV": 0.78, "r2scan_rvv10_gap_without_spin_orbit_coupling_eV": 0.75, "spin_orbit_coupling_included": true, "bare_ionisation_energy_eV": 3.93, "bare_electron_affinity_eV": 3.16}, "fit": "1 cell of ScPtSb(110) on 1 of ScNiSb(110), with [1-10] along [1-10], in 26.0 Å² and 63 atoms; the film is strained by −4.3% and −4.3% in the plane and +3.7% along its normal", "values": {"valence_offset_eV": 0.41, "conduction_offset_eV": 0.83, "work_of_separation_J_per_m2": 3.27, "shortest_distance_across_A": 2.61, "interface_dipole_eV": 0.32, "alignment": "a broken gap (type III), with the lower conduction edge in ScNiSb and the higher valence edge in ScPtSb"}, "standard_errors": {}, "definitions": {"valence_offset_eV": "The film's valence edge less the substrate's.", "conduction_offset_eV": "The film's conduction edge less the substrate's.", "work_of_separation_J_per_m2": "The energy to part the interface into two relaxed slabs, with the film still strained.", "shortest_distance_across_A": "The shortest distance between an atom of the substrate and one of the film.", "interface_dipole_eV": "How far joining raises the film's levels against the substrate's, from where a common vacuum level puts them."}, "search": ["the learned potential PET-MAD, with D3's dispersion, relaxed 32 placings, and has a work of separation of 3.33 J/m² for this one", "ScNiSb ends, before relaxing and in one cell of its face, in ScNiSb, ScNiSb at 2.1 Å", "ScPtSb ends, before relaxing and in one cell of its face, in ScPtSb, ScPtSb at 2.2 Å"], "other_endings": [], "bonding": "shortest distance across 2.61 Å (Sb–Ni, the film's atom first); contacts within 1.17 times their covalent radii and 0.7 Å of both atoms' shortest: Sb–Ni 3.8 per nm² at 2.61 Å, Sc–Ni 3.8 per nm² at 2.65 Å, Pt–Sc 3.8 per nm² at 2.73 Å, Pt–Sb 3.8 per nm² at 2.74 Å, Sb–Sc 7.7 per nm² at 3.07 Å, Sc–Sb 7.7 per nm² at 3.10 Å", "structure": {"cell_A": [[4.289, 0.0, 0.0], [0.0, 6.066, 0.0], [0.0, 0.0, 60.48]], "symbols": "Sc Ni Sb Sc Ni Sb Sc Ni Sb Sc Ni Sb Sc Ni Sb Sc Ni Sb Sc Ni Sb Sc Ni Sb Sc Ni Sb Sc Ni Sb Sc Ni Sb Sc Pt Sb Sc Pt Sb Sc Pt Sb Sc Pt Sb Sc Pt Sb Sc Pt Sb Sc Pt Sb Sc Pt Sb Sc Pt Sb Sc Pt Sb", "substrate_atoms": 33, "positions_from_the_learned_potential_A": [[0.0, 6.03, 8.05], [2.14, 4.45, 8.15], [0.0, 3.01, 7.84], [2.15, 3.03, 10.1], [4.29, 1.51, 10.14], [2.14, 0.01, 10.13], [0.0, 0.0, 12.26], [2.14, 4.55, 12.26], [4.29, 3.03, 12.26], [2.14, 3.03, 14.39], [0.0, 1.52, 14.39], [2.14, 0.0, 14.39], [0.0, 6.07, 16.53], [2.14, 4.55, 16.53], [0.0, 3.03, 16.53], [2.14, 3.03, 18.68], [0.0, 1.52, 18.68], [2.14, 0.0, 18.68], [0.0, 0.0, 20.82], [2.14, 4.55, 20.82], [0.0, 3.03, 20.82], [2.14, 3.03, 22.97], [0.0, 1.52, 22.97], [2.14, 0.0, 22.97], [4.29, 6.06, 25.09], [2.14, 4.55, 25.09], [4.29, 3.04, 25.09], [2.15, 3.03, 27.21], [4.28, 1.51, 27.22], [2.14, 0.0, 27.22], [4.29, 6.07, 29.34], [2.14, 4.55, 29.35], [4.29, 3.07, 29.32], [0.0, 6.04, 52.35], [2.15, 4.46, 52.25], [4.29, 2.89, 52.64], [2.15, 3.07, 50.1], [4.29, 1.54, 50.1], [2.14, 6.05, 50.09], [4.29, 0.05, 47.78], [2.15, 4.57, 47.78], [0.0, 3.0, 47.78], [2.14, 3.09, 45.46], [0.0, 1.54, 45.46], [2.15, 6.04, 45.46], [4.29, 0.05, 43.13], [2.15, 4.57, 43.13], [0.0, 3.0, 43.13], [2.14, 3.09, 40.81], [0.0, 1.54, 40.81], [2.15, 6.04, 40.81], [4.29, 0.05, 38.49], [2.15, 4.57, 38.49], [0.0, 3.0, 38.49], [2.15, 3.09, 36.18], [4.28, 1.54, 36.18], [2.14, 6.04, 36.18], [4.29, 0.05, 33.87], [2.14, 4.57, 33.87], [4.29, 3.0, 33.87], [2.14, 3.08, 31.56], [4.28, 1.53, 31.58], [2.14, 6.01, 31.53]], "relaxed_positions_A": [[0.0, 6.03, 8.05], [2.14, 4.45, 8.15], [0.0, 3.01, 7.84], [2.15, 3.03, 10.1], [4.29, 1.51, 10.14], [2.14, 0.01, 10.13], [0.0, 0.0, 12.26], [2.14, 4.55, 12.26], [4.29, 3.03, 12.26], [2.14, 3.03, 14.39], [0.0, 1.52, 14.39], [2.14, 0.0, 14.39], [0.0, 6.07, 16.53], [2.14, 4.55, 16.53], [0.0, 3.03, 16.53], [2.14, 3.03, 18.68], [0.0, 1.52, 18.68], [2.14, 0.0, 18.68], [0.0, 0.0, 20.82], [2.14, 4.55, 20.82], [0.0, 3.03, 20.82], [2.14, 3.03, 22.97], [0.0, 1.52, 22.97], [2.14, 0.0, 22.97], [4.29, 6.07, 25.1], [2.14, 4.55, 25.1], [4.29, 3.04, 25.1], [2.14, 3.04, 27.23], [4.29, 1.52, 27.23], [2.14, 0.01, 27.23], [4.29, 6.06, 29.35], [2.14, 4.55, 29.38], [4.29, 3.07, 29.34], [-0.0, 6.03, 52.39], [2.14, 4.45, 52.28], [4.29, 2.87, 52.67], [2.14, 3.06, 50.13], [4.29, 1.53, 50.13], [2.14, 6.04, 50.12], [4.29, 0.04, 47.81], [2.14, 4.56, 47.81], [-0.0, 2.99, 47.81], [2.14, 3.08, 45.49], [-0.0, 1.53, 45.49], [2.14, 6.02, 45.49], [4.29, 0.04, 43.17], [2.14, 4.56, 43.17], [-0.0, 2.99, 43.17], [2.14, 3.08, 40.84], [-0.0, 1.53, 40.84], [2.14, 6.02, 40.84], [4.29, 0.04, 38.52], [2.14, 4.56, 38.52], [-0.0, 2.99, 38.52], [2.14, 3.07, 36.21], [4.29, 1.53, 36.21], [2.14, 6.03, 36.21], [4.29, 0.04, 33.9], [2.14, 4.56, 33.89], [4.29, 3.0, 33.9], [2.14, 3.08, 31.58], [4.29, 1.53, 31.61], [2.14, 6.0, 31.56]], "largest_force_eV_per_A": 0.018}, "notes_on_the_results": {"warnings": ["In the slab of ScPtSb, the elements' potentials have shifted from the bulk's by amounts that differ by 0.37 eV, and their mean places its edges.", "Alone, the slab of ScPtSb has states deep in its gap, as a face that isn't fully reconstructed does. Its bare levels, the dipole and the work may therefore be far from a real surface's, and so may the line-up where the crystals hardly bond.", "The gap is broken only by edges that were corrected afterwards, with no charge allowed to follow."]}, "run_times": ["structure search with the learned potential PET-MAD and D3 (63 atoms): 96 s on 16 vCPUs (AMD EPYC).", "r²SCAN+rVV10 potentials and edges of a bulk crystal in our DFT code, 2 runs (3 atoms): 5 s each on 16 vCPUs (AMD EPYC).", "HSE06 band edges of a bulk crystal in our DFT code, 2 runs (3 atoms): 10 to 17 s each on 16 vCPUs (AMD EPYC).", "r²SCAN+rVV10 relaxation of a slab in our DFT code, 3 runs (30 to 63 atoms): 86 to 217 s each on 16 vCPUs (Intel Xeon).", "r²SCAN+rVV10 single point of a slab in our DFT code, 3 runs (30 to 63 atoms): 21 to 218 s each on 16 vCPUs (AMD EPYC, Intel Xeon)."]}